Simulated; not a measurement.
{"title": "Diffusion of Mo through NiSi, as an interstitial", "series": ["Guests in NiSi, between the sites", "Mo in silicides, between the sites"], "method": "Plane-wave PAW DFT in our DFT code, in a neutral periodic cell of the ideal crystal, of fixed size, at 0 K, with no zero-point energy or spin–orbit coupling. The learned potential PET-MAD-S 1.6 proposed starting structures, and gives none of the values. r²SCAN relaxed them with quicker settings: a 2×2×2 k-mesh, a smearing of 0.2 eV, coarser grids, larger cores for a host's late metals, and plane waves that fade out around 390 eV. r²SCAN's energies are single points at those structures, on a 6×6×6 mesh (interpolated from a coarser one) with that cutoff at 510 eV and a search for lower electronic and magnetic states, and are extrapolated from a smearing of 0.1 eV to none. PBEsol, RPBE and optB86b-vdW gave single points on the coarse mesh, with spin only where r²SCAN has moments and with those structures stretched to each one's own lattice, and take r²SCAN's correction for the mesh.", "search": "Since a low form had been set aside, a wider search let a displaced atom go about 5.5 Å from the guest, in place of 4.7. That one isn't kept. In the one that is, the potential found 28 forms and tried 123 paths between them. Over all the searches, r²SCAN made 81 relaxations, screened the saddles that could matter by single points, and made 84 climbing-image elastic bands, from bent starts. No saddle's vibrations were calculated. The search lets the guest push out a host atom that stays near, but adds no other defect to the ideal crystal. This is diffusion through the perfect lattice, while in a real film grain boundaries are often much faster.", "definitions": "The migration barrier is the highest saddle of the lowest path found on which the guest can travel without end, over the defect's lowest form. The highest saddle over the guest's own element is the solution energy plus the barrier. The guest comes from body-centred cubic Mo. A relaxation volume is by how much the defect would swell the crystal at a fixed shape (which the bulk modulus also assumes), and directions are on the conventional cell's three axes.", "known_errors": "Interstitials' barriers in compounds haven't been checked against measurements. In tests, a final mesh 1.6 times as dense moved 9 barriers by 0.01 eV on average (0.4% of their size, and 0.03 eV at most), and 21 vacancies' formation energies by 0.03 eV on average (1.4% of their size, and 0.13 eV at most). Cells of twice the size moved 14 barriers by 0.09 eV on average (3.0% of their size, and 0.39 eV at most), and 12 vacancies' formation energies by 0.07 eV on average (2.3% of their size, and 0.29 eV at most). VASP in our DFT code's place moved 7 barriers by 0.01 eV on average (0.3% of their size, and 0.02 eV at most), and 4 vacancies' formation energies by 0.01 eV on average (0.3% of their size, and 0.02 eV at most). The search can miss a lower path or form. Of 53 routes that a test searched again, twice as hard and with other potentials, 4 ended with a saddle or a resting form over 0.1 eV lower, and 2 with one that much higher, by up to 23% of the barrier. ", "host": {"name": "NiSi", "structure": "MnP type", "space_group": "Pnma (62)", "r²SCAN lattice constants, Å": [5.113, 3.343, 5.57], "r²SCAN bulk modulus, GPa": 182, "supercell": "96 sites, at least 11.14 Å from their images", "formation energy, eV per atom": {"r²SCAN": -0.47, "PBEsol": -0.59, "RPBE": -0.46, "optB86b-vdW": -0.49}, "r²SCAN mean Bader charges, e": {"Ni": -0.53, "Si": 0.53}, "r²SCAN chemical potentials, in eV from the pure elements'": {"Ni-rich": {"Ni": 0.0, "Si": -0.95}, "Si-rich": {"Ni": -0.95, "Si": 0.0}}}, "values": {"migration barrier, eV": {"r²SCAN": 3.08, "PBEsol": 2.99, "RPBE": 2.9, "optB86b-vdW": 3.02}, "solution energy, eV": {"r²SCAN": 2.12, "PBEsol": 2.19, "RPBE": 1.82, "optB86b-vdW": 2.0}, "highest saddle over the guest's own element, eV": {"r²SCAN": 5.2, "PBEsol": 5.18, "RPBE": 4.73, "optB86b-vdW": 5.02}, "directions": "That barrier is for travel along [0 1 0] or any equivalent.", "migration barrier within the (0 0 1) plane or any equivalent, eV": {"r²SCAN": 3.17, "PBEsol": 3.14, "RPBE": 2.94, "optB86b-vdW": 3.04}, "migration barrier in all three dimensions (an upper bound), eV": {"r²SCAN": 3.5, "PBEsol": 3.53, "RPBE": 3.15, "optB86b-vdW": 3.33}, "with the guest never resting on a host atom's site": {"lowest such form over the lowest of all, eV": {"r²SCAN": 2.25, "PBEsol": 2.24, "RPBE": 2.24, "optB86b-vdW": 2.32}, "migration barrier from that form, eV": {"r²SCAN": 1.12, "PBEsol": 1.12, "RPBE": 0.83, "optB86b-vdW": 0.93}}, "agreement": "r²SCAN, PBEsol, RPBE and optB86b-vdW put the migration barrier from 2.90 to 3.08 eV, a spread of 6% of r²SCAN's value."}, "rates": {"about": "Each is log₁₀ of a rate in s⁻¹, as ν exp(−E/kT) with that functional's energy. ν is 2.1 THz, the frequency in a sine-shaped well of the limiting hop's r²SCAN height, length and mass. That leaves out the entropy and the number of equivalent hops, which can add two or more decades, and an error of 0.1 eV is 0.75 decades at 400 °C.", "one interstitial's passages over the highest saddle": {"100 °C": {"r²SCAN": -29.3, "PBEsol": -28.1, "RPBE": -26.9, "optB86b-vdW": -28.5}, "400 °C": {"r²SCAN": -10.8, "PBEsol": -10.1, "RPBE": -9.4, "optB86b-vdW": -10.3}, "800 °C": {"r²SCAN": -2.1, "PBEsol": -1.7, "RPBE": -1.3, "optB86b-vdW": -1.9}}}, "the lowest form, in r²SCAN": {"form": "The guest is on a site of Ni, 0.2 Å from its centre. An atom of Ni (3.2 Å from the guest) lies off the sites, 2.13 Å from an atom of Si.", "guest's nearest atoms' distances, Å": {"Si": [2.38, 2.46, 2.46, 2.46, 2.46, 2.5, 3.04], "Ni": [2.74, 2.74, 2.74, 2.83]}, "guest's Bader charge, e": 0.16, "guest's Bader volume, Å³": 14.6, "guest's moment, μB": 0.0, "relaxation volume, Å³": 20.2, "atoms around the guest (x y z from it, Å)": "Si -2.05 0.00 1.21; Si 1.67 1.75 0.43; Si 1.67 -1.75 0.43; Si -1.01 1.64 -1.54; Si -1.01 -1.64 -1.54; Si 0.83 0.00 -2.36; Ni -0.06 1.93 1.94; Ni 2.61 0.00 -0.83; Ni -0.06 -1.93 1.94; Ni -2.67 0.00 -0.92; Si 1.13 0.00 2.83; Ni -0.99 0.00 3.05; Ni -0.04 3.24 -0.24; Ni -0.03 -3.24 -0.24"}, "the highest saddle, in r²SCAN": {"on a hop in which": "an atom of Si moves 1.75 Å and the guest moves 1.36 Å", "guest's nearest atoms' distances, Å": {"Ni": [2.39, 2.39, 2.54, 2.58, 2.69, 2.92], "Si": [2.39, 2.48, 2.48, 2.66, 2.92, 3.03]}, "guest's Bader charge, e": 0.46, "guest's Bader volume, Å³": 13.8, "guest's moment, μB": 0.0, "relaxation volume, Å³": 23.3, "atoms around the guest (x y z from it, Å)": "Ni 1.51 1.78 -0.50; Si 0.13 -1.64 1.73; Ni -1.57 1.75 0.42; Si -0.38 1.61 -1.84; Si -2.36 -0.17 -0.76; Ni 1.35 -2.13 -0.29; Ni -1.52 -2.06 0.34; Si -0.39 -1.92 -1.80; Ni 1.17 -0.19 -2.42; Ni -1.46 -0.22 2.51; Si 2.79 -0.22 -0.84; Si 2.04 1.42 1.73; Si 0.25 3.04 0.95; Ni -1.38 -0.18 -3.01; Ni 1.16 -0.18 3.12"}, "path": {"about": "Energies here are r²SCAN's with the quicker settings, over form A, which is the lowest with the final ones. These hops can be repeated without end, and each round advances the guest by 3.34 Å along [0 1 0] on average.", "forms": {"A": {"energy, eV": 0.0, "form": "The guest is on a site of Ni, 0.2 Å from its centre. An atom of Ni (3.2 Å from the guest) lies off the sites, 2.13 Å from an atom of Si."}, "B": {"energy, eV": 0.45, "form": "The guest is on a site of Ni, 0.02 Å from its centre. An atom of Ni (2.4 Å from the guest) lies off the sites, 2.1 Å from an atom of Si."}, "C": {"energy, eV": 2.17, "form": "The guest lies off the sites, 1.13 Å from the nearest. Empty or shared sites: Si (1.1 Å from the guest), Ni (1.2 Å from the guest). An atom of Si (2.5 Å from the guest) lies off the sites, 2.15 Å from an atom of Ni. An atom of Ni (2.7 Å from the guest) lies off the sites, 2.11 Å from an atom of Si."}, "D": {"energy, eV": 2.9, "form": "The guest is on a site of Si, 0.67 Å from its centre. An atom of Si (2.4 Å from the guest) lies off the sites, 2.18 Å from an atom of Ni."}, "E": {"energy, eV": 2.76, "form": "The guest lies off the sites, 1.7 Å from the nearest."}}, "hops": [{"from": "A", "to": "B", "in which": "an atom of Ni moves 3.05 Å", "top, eV": 2.39}, {"from": "B", "to": "C", "in which": "an atom of Si moves 1.37 Å and the guest moves 1.19 Å", "top, eV": 2.18}, {"from": "C", "to": "D", "in which": "an atom of Ni moves 1.46 Å", "top, eV": 2.97}, {"from": "D", "to": "E", "in which": "an atom of Si moves 1.75 Å and the guest moves 1.36 Å", "top, eV": 3.02}, {"from": "E", "to": "D", "in which": "an atom of Si moves 1.75 Å and the guest moves 1.36 Å", "top, eV": 3.02}, {"from": "D", "to": "C", "in which": "an atom of Ni moves 1.46 Å", "top, eV": 2.97}, {"from": "C", "to": "B", "in which": "an atom of Si moves 1.37 Å and the guest moves 1.19 Å", "top, eV": 2.18}, {"from": "B", "to": "A", "in which": "an atom of Ni moves 3.05 Å", "top, eV": 2.39}]}, "run_times": ["r²SCAN relaxation of the perfect supercell, in our DFT code (96 atoms): 26 s on 16 vCPUs (AMD EPYC).", "r²SCAN single points at the full cutoff, on the fine mesh with a search for lower electronic states, and on the coarse mesh, in our DFT code, 11 runs (96 to 97 atoms): 934 to 1,428 s each on 16 vCPUs (AMD EPYC, Intel Xeon).", "single points in PBEsol, RPBE, optB86b-vdW, in our DFT code, 2 runs (96 to 97 atoms): 66 to 1,173 s each on 8 vCPUs (AMD EPYC, Intel Xeon).", "relaxations of a reference crystal or molecule in each functional, in our DFT code, 8 runs (1 to 8 atoms): 6 to 66 s each on 8 vCPUs (AMD EPYC).", "a search for forms and paths with the learned potential PET-MAD-S 1.6, which only proposes structures, 2 runs (97 atoms): 2,568 to 2,715 s each on 8 vCPUs (AMD EPYC).", "a stretch of the search for the lowest path, which is many r²SCAN relaxations and elastic bands, in our DFT code, 11 runs (97 atoms): 302 to 3,265 s each on 16 vCPUs (AMD EPYC, Intel Xeon)."]}